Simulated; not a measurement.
{"series": "Adsorption of the radicals CH3, NH2, OH and F on fluorinated α-Al₂O₃(0001), with 5.1 terminal F and 5.1 bridging F per nm²", "what_changes": "the element", "about": "These values are gathered from the members' own records, and the series may have further members that aren't given here. A pair of members is compared in the methods that have both. The methods disagree on it if two put it in opposite orders, each by more than any stated margin, and it's otherwise too close to tell if one is within that margin. Signs are counted likewise. A percentage is null where the mean size is within the margin. Agreement between methods doesn't show that they're right.", "quantities": [{"quantity": "adsorption energy, in eV", "methods_and_checks": ["Plane-wave PAW DFT, with one adsorbate in a periodic slab's cell. A learned potential proposed the poses, r²SCAN+rVV10 relaxed the best, and the other functionals took its lowest structure, which they relaxed again on metals and left as it was elsewhere, so another form may be lower in them. Each value is for the lowest structure found in which the adsorbate stays whole, counted from the clean slab and the free adsorbate, and is negative for binding. A member that reacted in every start, or in effect in its lowest structure, is missing. Reactions weren't searched for and no barrier was calculated, so a member with no remark on a lower product may be only metastable too. Members can also differ in their cell, as each one's coverage shows, and unlike surfaces in their slab's thickness and in how fully they're ended."], "members": [{"member": "NH2", "note": "0.7 per nm²; N bonded to the surface's Al at 1.97 Å; its class is unchecked against measurements", "r²SCAN+rVV10": -1.5, "rev-vdW-DF2": -1.39, "RPBE-D3": -1.25, "HSE06-D3": -1.38, "ωB97M-V": -1.41}, {"member": "OH", "note": "0.7 per nm²; O bonded to the surface's Al at 1.92 Å; its class is unchecked against measurements", "r²SCAN+rVV10": -1.08, "rev-vdW-DF2": -1.08, "RPBE-D3": -0.88, "HSE06-D3": -0.82, "ωB97M-V": -0.85}, {"member": "F", "note": "0.7 per nm²; F bonded to the surface's Al at 1.68 Å, with 1 Al–F bond of the slab opened; its class is unchecked against measurements", "r²SCAN+rVV10": -1.39, "rev-vdW-DF2": -1.65, "RPBE-D3": -1.38, "HSE06-D3": -0.89, "ωB97M-V": -0.87}], "agreement": {"margin": 0.05, "all methods": {"on_each_member's_sign": {"agree": 3, "disagree": 0}, "on_each_pair's_order": {"agree": 1, "disagree": 1, "too_close_to_tell": 1}}, "rev-vdW-DF2 against r²SCAN+rVV10": {"on_each_member's_sign": {"agree": 3, "disagree": 0}, "on_each_pair's_order": {"agree": 2, "disagree": 1}, "mean_difference": -0.05, "mean_absolute_difference_as_percent_of_the_mean_size": 9.3, "mean_absolute_difference_in_changes_between_members_as_percent_of_their_mean_size": 88.1}, "RPBE-D3 against r²SCAN+rVV10": {"on_each_member's_sign": {"agree": 3, "disagree": 0}, "on_each_pair's_order": {"agree": 2, "disagree": 1}, "mean_difference": 0.153, "mean_absolute_difference_as_percent_of_the_mean_size": 11.6, "mean_absolute_difference_in_changes_between_members_as_percent_of_their_mean_size": 57.1}, "HSE06-D3 against r²SCAN+rVV10": {"on_each_member's_sign": {"agree": 3, "disagree": 0}, "on_each_pair's_order": {"agree": 3, "disagree": 0}, "mean_difference": 0.293, "mean_absolute_difference_as_percent_of_the_mean_size": 22.2, "mean_absolute_difference_in_changes_between_members_as_percent_of_their_mean_size": 90.5}, "ωB97M-V against r²SCAN+rVV10": {"on_each_member's_sign": {"agree": 3, "disagree": 0}, "on_each_pair's_order": {"agree": 2, "disagree": 0, "too_close_to_tell": 1}, "mean_difference": 0.28, "mean_absolute_difference_as_percent_of_the_mean_size": 21.2, "mean_absolute_difference_in_changes_between_members_as_percent_of_their_mean_size": 102.4}}}]}